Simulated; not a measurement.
{"series": "Ordered monolayers: R = dodecyl; bare CoSi₂(111), ending in a Si–Co–Si trilayer; 3.28 molecules per nm²", "what_changes": "the head", "about": "These values are gathered from the members' own records, and the series may have further members that aren't given here. A pair of members is compared in the methods that have both. The methods disagree on it if two put it in opposite orders, each by more than any stated margin, and it's otherwise too close to tell if one is within that margin. Signs are counted likewise. A percentage is null where the mean size is within the margin. Agreement between methods doesn't show that they're right.", "quantities": [{"quantity": "the energy of the equation, per molecule, in eV", "methods_and_checks": ["Plane-wave PAW DFT in VASP 6.6.1, at 0 K with no vibrations. rev-vdW-DF2 relaxed the structures, and r²SCAN+rVV10, optB88-vdW and BEEF-vdW are single points on those. These calculations missed our marks against measured monolayers, as their changes of work function are off by 69 to 87%, mostly too negative, and their energies are unchecked. A second, harder search of 55 random layers found a packing over 0.1 eV lower for 3 of them, by up to 0.3 eV (16%). It moved their changes of work function, which depend strongly on the packing, by about 0.14 eV (12%) on average, and by up to 1.6 eV."], "members": [{"member": "R–COOH → RCOO* + ½ H₂", "rev-vdW-DF2": -1.88, "r²SCAN+rVV10": -2.1, "optB88-vdW": -2.24, "BEEF-vdW": -1.58}, {"member": "R–NH₂ → RNH₂*", "rev-vdW-DF2": -1.77, "r²SCAN+rVV10": -1.9, "optB88-vdW": -2.1, "BEEF-vdW": -1.28}, {"member": "R–PO(OH)₂ → RPO₃H* + ½ H₂", "rev-vdW-DF2": -2.84, "r²SCAN+rVV10": -3.04, "optB88-vdW": -3.3, "BEEF-vdW": -2.45}, {"member": "R–SH → RS* + ½ H₂", "rev-vdW-DF2": -2.32, "r²SCAN+rVV10": -2.45, "optB88-vdW": -2.6, "BEEF-vdW": -1.92}], "agreement": {"margin": 0.1, "all methods": {"on_each_member's_sign": {"agree": 4, "disagree": 0}, "on_each_pair's_order": {"agree": 6, "disagree": 0}}, "r²SCAN+rVV10 against rev-vdW-DF2": {"on_each_member's_sign": {"agree": 4, "disagree": 0}, "on_each_pair's_order": {"agree": 6, "disagree": 0}, "mean_difference": -0.17, "mean_absolute_difference_as_percent_of_the_mean_size": 7.7, "mean_absolute_difference_in_changes_between_members_as_percent_of_their_mean_size": 9.3}, "optB88-vdW against rev-vdW-DF2": {"on_each_member's_sign": {"agree": 4, "disagree": 0}, "on_each_pair's_order": {"agree": 6, "disagree": 0}, "mean_difference": -0.358, "mean_absolute_difference_as_percent_of_the_mean_size": 16.2, "mean_absolute_difference_in_changes_between_members_as_percent_of_their_mean_size": 15.6}, "BEEF-vdW against rev-vdW-DF2": {"on_each_member's_sign": {"agree": 4, "disagree": 0}, "on_each_pair's_order": {"agree": 6, "disagree": 0}, "mean_difference": 0.395, "mean_absolute_difference_as_percent_of_the_mean_size": 17.9, "mean_absolute_difference_in_changes_between_members_as_percent_of_their_mean_size": 15.9}}}, {"quantity": "the change of work function, in eV", "methods_and_checks": ["Plane-wave PAW DFT in VASP 6.6.1, at 0 K with no vibrations. rev-vdW-DF2 relaxed the structures, and r²SCAN+rVV10, optB88-vdW and BEEF-vdW are single points on those. These calculations missed our marks against measured monolayers, as their changes of work function are off by 69 to 87%, mostly too negative, and their energies are unchecked. A second, harder search of 55 random layers found a packing over 0.1 eV lower for 3 of them, by up to 0.3 eV (16%). It moved their changes of work function, which depend strongly on the packing, by about 0.14 eV (12%) on average, and by up to 1.6 eV."], "members": [{"member": "R–COOH → RCOO* + ½ H₂", "rev-vdW-DF2": -2.26, "r²SCAN+rVV10": -2.49, "optB88-vdW": -2.25, "BEEF-vdW": -2.23}, {"member": "R–NH₂ → RNH₂*", "rev-vdW-DF2": -2.77, "r²SCAN+rVV10": -2.93, "optB88-vdW": -2.79, "BEEF-vdW": -2.81}, {"member": "R–PO(OH)₂ → RPO₃H* + ½ H₂", "rev-vdW-DF2": -1.14, "r²SCAN+rVV10": -1.25, "optB88-vdW": -1.12, "BEEF-vdW": -1.11}, {"member": "R–SH → RS* + ½ H₂", "rev-vdW-DF2": -1.53, "r²SCAN+rVV10": -1.65, "optB88-vdW": -1.52, "BEEF-vdW": -1.5}], "agreement": {"margin": 0.3, "all methods": {"on_each_member's_sign": {"agree": 4, "disagree": 0}, "on_each_pair's_order": {"agree": 6, "disagree": 0}}, "r²SCAN+rVV10 against rev-vdW-DF2": {"on_each_member's_sign": {"agree": 4, "disagree": 0}, "on_each_pair's_order": {"agree": 6, "disagree": 0}, "mean_difference": -0.155, "mean_absolute_difference_as_percent_of_the_mean_size": 8.1, "mean_absolute_difference_in_changes_between_members_as_percent_of_their_mean_size": 7.1}, "optB88-vdW against rev-vdW-DF2": {"on_each_member's_sign": {"agree": 4, "disagree": 0}, "on_each_pair's_order": {"agree": 6, "disagree": 0}, "mean_difference": 0.005, "mean_absolute_difference_as_percent_of_the_mean_size": 0.8, "mean_absolute_difference_in_changes_between_members_as_percent_of_their_mean_size": 2.1}, "BEEF-vdW against rev-vdW-DF2": {"on_each_member's_sign": {"agree": 4, "disagree": 0}, "on_each_pair's_order": {"agree": 6, "disagree": 0}, "mean_difference": 0.0125, "mean_absolute_difference_as_percent_of_the_mean_size": 1.7, "mean_absolute_difference_in_changes_between_members_as_percent_of_their_mean_size": 3.7}}}]}